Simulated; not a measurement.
{"formula": "FrAg2AuS2", "space_group": "C2/m", "property": "effective masses", "method": {"name": "r²SCAN+rVV10 without spin–orbit coupling or phonons, as the bare bands' conductivity masses, averaged over each edge's carriers at 300 K", "program": "The DFT code and BoltzTraP2 26.3.1", "known_error": "In our tests against HSE06 with spin–orbit coupling, r²SCAN's mean masses were 8% off for the electrons of 12 semiconductors and 13% off for the holes of nine, which were mostly too light."}, "notes": ["A carrier's mass is the harmonic mean over directions.", "The distance to the next band is the least at one k-point, among the states within 0.1 eV of the edge.", "Spin–orbit coupling on its heavy atoms can change the masses markedly.", "Coordinates of k are in the reciprocal axes of the conventional cell.", "The remaining notes are on the crystal's structure and ground state.", "Nearly all the compounds of Fr from which the hull is built are copies of like elements' compounds, so a missing competing phase is likelier than usual.", "r²SCAN+rVV10 puts Cu's and Ag's filled d levels too high, so such a compound's gap is typically 0.6 to 1.1 eV too narrow, and can close."], "values": {"electron_mass_mₑ": 0.47, "electron_masses_by_direction_mₑ": {"at 6° from [101]": 0.34, "along b": 0.52, "at 29° from [10−1]": 0.62}, "electron_density_of_states_mass_mₑ": 0.88, "effective_density_of_conduction_states_at_300_K_per_cm3": 2.1e+19, "conduction_bottom_at": "zone-boundary point k = (0.5, 0.5, 0)", "distance_to_the_next_conduction_band_eV": 0.6, "hole_mass_mₑ": 0.59, "hole_masses_by_direction_mₑ": {"along b": 0.4, "at 3° from [101]": 0.55, "at 23° from c": 1.3}, "hole_density_of_states_mass_mₑ": 0.63, "effective_density_of_valence_states_at_300_K_per_cm3": 1.2e+19, "valence_top_at": "zone-boundary point k = (0, 0, 0.5)", "distance_to_the_next_valence_band_eV": 0.21}, "structure": {"cell": {"a": 10.621, "b": 5.927, "c": 5.552, "beta": 92.31}, "sites": [["Fr", "2a", 0, 0, 0], ["Ag", "4f", 0.25, 0.25, 0.5], ["Au", "2d", 0, 0.5, 0.5], ["S", "4i", 0.3349, 0, 0.211]], "relaxed_in": "r²SCAN+rVV10", "starting_structure": "a guess, made by putting other elements into another crystal's structure, with its cell estimated from like compounds, by learned potentials and a fit to DFT's volumes"}, "ground_state": {"method": "r²SCAN+rVV10", "program": "dft", "energy_above_hull_meV_per_atom": 5, "magnetic_order": "none"}, "run_times": {"this_property": ["r²SCAN+rVV10 single point with band energies (6 atoms, 50 k-points, bands at 86 k-points): 20 s on 4 vCPUs (Intel Xeon).", "r²SCAN+rVV10 single point with band energies, 4 runs (6 atoms, 50 k-points): from 8 s (bands at 280 k-points) to 25 s (bands at 320 k-points) on 16 vCPUs, summing to 70 s.", "BoltzTraP2, band interpolation and Boltzmann transport (6 atoms, 3 bands, 587 irreducible k-points): 5 s on 4 vCPUs (Intel Xeon).", "Together these used 20 vCPU-minutes."]}}